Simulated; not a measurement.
{"reaction": "SiBr4 + SiH2I2 → SiBr3I + SiH2BrI", "what": "Exchange of ligands in the gas: Br on Si changes places with I on the Si of SiH2I2.", "about": "One reaction of two uncharged molecules in the gas. The first is a precursor for atomic layer or chemical vapour deposition, a fragment of one or the product of its earlier exchanges, and the other a co-reactant, etchant, by-product or radical that it may meet. Such reactions run where doses overlap, and are only analogues of those on a surface. The reaction was listed by rule, so the same pair may react faster in another way, and its molecules may never have been made. Each is taken as a monomer, though some, such as BH3 and many of Al's, dimerise. Formulas show which atoms are joined, and no multiple bonds.", "method": {"program": "PySCF 2.15.1, in Gaussian basis sets with density fitting. Elements beyond Kr have scalar-relativistic core potentials, and lighter ones no relativity.", "search": "The learned potential OrbMol-v2 searched each molecule's shapes, conformers and spins. It sought the path from random guesses with the bonds half made, and by drawing the free molecules together, and followed each saddle down on both sides. Isomers of one complex are taken to interconvert freely.", "structures": "The lowest few forms of each molecule and the lowest path's saddles were relaxed in ωB97X-D3(BJ), in def2-TZVP with def2-SVP on C and H. So were that path's intermediates, and the reactants' complex and the deepest one where the potential binds them by over 34 kJ/mol, in one whole spin. That functional also gave the harmonic vibrations (by finite differences), the dipoles, the Mayer bond orders and the Hirshfeld charges, whose free atoms are spherical, spin-restricted Hartree–Fock ones.", "energies": "Single points on those structures in def2-TZVPD, with no counterpoise correction. ωB97M-V is the main method, and each molecule has the spin that is lowest in it. Open shells are unrestricted, and so is a singlet saddle, pair's complex or molecule with a partly filled d shell, where ωB97X-D3(BJ) finds that lower. Those states were tested for stability only in that functional, from which the others start. The d⁰ molecules of Cr, Ru and Os were tested too, unless a doubt says otherwise, but are taken as open shells only where all four functionals prefer that by 8 kJ/mol or more, since exact exchange favours it. Other singlet molecules are restricted and untested. r²SCAN has no exact exchange, and usually puts barriers too low. Spin–orbit coupling is left out, but for the levels of free O, OH and halogen atoms, which are from separate first-order PBE0 runs in our DFT code.", "CCSD(T)": "On restricted Hartree–Fock orbitals with a frozen core, in def2-TZVPP, plus MP2's change on going to def2-QZVPP. It isn't extrapolated to a complete basis. Transition metals' outer s and p shells, and the d shells of Ga to Br and In to I, are correlated in these valence bases with no counterpoise correction, which overbinds their saddles and complexes (by up to 26 kJ/mol, or 39%, in a few tests in MP2).", "thermal_terms": "Ideal gases at 1 bar, of rigid rotors with unscaled harmonic vibrations, each in one conformer. The entropy of modes under about 100 cm⁻¹ is damped by Grimme's formula. All the methods share these terms.", "rates": "Transition-state theory from the free reactants over each saddle, with Eckart's tunnelling. That is in series with their meeting, as hard spheres 5 Å across, and with the products' parting, by detailed balance with such a meeting (or for a single product, with its falling apart at kT/h). They're forward rates, in the limit of high pressure, with any complex in a steady state. An error of 10 kJ/mol changes one eightfold at 300 °C. The shared entropies' error can be tenfold too, and isn't in the spread."}, "known_errors": ["Against measurements on small molecules, ωB97M-V missed three of our five marks. Its reaction enthalpies are off by 7 kJ/mol on average (8%) in 27 cases with no transition metal, which passed, and by 20 (24%) in 14 with one, which missed. Its 16 rates of abstraction are off threefold on average, which passed. Its 12 other rates are off twentyfold, and their changes between like cases by 106%, which missed. The worst are its only two of transition metals: Ti(NMe2)4 with NH3 is ten million times too slow, for no known reason, and Fe(CO)4 with H2, which changes spin, 20,000 times too fast. Its 20 activation energies are off by 7 kJ/mol (42%), which missed. In that order CCSD(T), which lacks that Ti case, is off by 6%, 16%, elevenfold, eightfold and 21%. Four more cases have no calculated rate. Nearly all the rates are of silanes and germanes, and none is of Mo, W, Ru, Rh or Ir, nor of an exchange between centres, a silylation, an addition to an oxo or a transfer of O.", "In 47 random cases with a rate, most of them small, a separate search from other random starts gave one over ten times higher in 1 (2%), by 300,000 times, and over ten times lower in 2.", "DFT refines only the potential's lowest saddle for a stage, unless that fails. "], "molecules": {"SiBr4": {"spin": "singlet", "reacting_bonds": ["Si–Br 2.18 Å, order 1.26"], "charges_e": ["Si +0.25"], "dipole_D": 0.01, "symmetry_number": 12}, "SiH2I2": {"spin": "singlet", "reacting_bonds": ["Si–I 2.41 Å, order 1.18"], "charges_e": ["Si +0.24"], "dipole_D": 0.84, "symmetry_number": 2}, "SiBr3I": {"spin": "singlet", "reacting_bonds": ["Si–I 2.39 Å, order 1.25"], "charges_e": ["Si +0.23"], "dipole_D": 0.38, "symmetry_number": 3}, "SiH2BrI": {"spin": "singlet", "reacting_bonds": ["Si–Br 2.20 Å, order 1.17"], "charges_e": ["Si +0.27"], "dipole_D": 1.02, "symmetry_number": 1}}, "reaction_enthalpy_at_298_K_kJ_mol": {"ωB97M-V": 1.6, "PW6B95-D3(BJ)": 0.8, "PBE0-D3(BJ)": 1.3, "r²SCAN-D4": 2.0, "CCSD(T)": 1.2, "range": "1.2 kJ/mol, of values near zero", "signs": "too near zero to tell"}, "of_which_zero_point_kJ_mol": 0.2, "reaction_entropy_at_298_K_J_mol_K": 17.0, "ωB97M-V_reaction_free_energy_at_1_bar_kJ_mol": {"100 °C": -4.7, "200 °C": -6.3, "300 °C": -7.8, "400 °C": -9.3}, "paths": [{"whole_spin": "singlet", "tries": 216, "path": "The lowest found. A lower one may exist.", "stages": [{"saddle_between": "the reactants' complex and the products' complex, by descents in DFT", "imaginary_mode_cm-1": "95i", "enthalpy_over_the_free_reactants_at_298_K_kJ_mol": {"ωB97M-V": 176.0, "PW6B95-D3(BJ)": 156.5, "PBE0-D3(BJ)": 154.0, "r²SCAN-D4": 168.1, "range": "22.0 kJ/mol, 13% of their mean size", "signs": "agree"}, "of_which_zero_point_kJ_mol": 0.7, "entropy_at_298_K_J_mol_K": -172.7, "parting": ["Si–Br 2.78 Å, order 0.43", "Si–I 2.54 Å, order 0.82"], "forming": ["Si–I 2.51 Å, order 0.92", "Si–Br 2.52 Å, order 0.66"], "charge_on_the_first_reactants_atoms_e": -0.17, "structure_Å": "Br 0.00 0.00 0.00; Si -0.63 -2.55 -0.92; Br -1.08 -1.56 -2.81; Br -0.65 -4.71 -1.55; Br -2.13 -2.56 0.66; I 1.78 -2.77 -0.25; Si 2.41 -0.47 0.60; H 2.06 -0.16 1.99; H 2.79 0.52 -0.42; I 4.71 -1.43 1.02"}]}], "rates": {"°C": [100, 200, 300, 400], "log10_rate_constant_cm3_per_molecule_and_s": {"ωB97M-V": [-40.2, -34.9, -31.5, -29.0], "PW6B95-D3(BJ)": [-37.5, -32.8, -29.7, -27.5], "PBE0-D3(BJ)": [-37.1, -32.5, -29.5, -27.3], "r²SCAN-D4": [-39.1, -34.0, -30.7, -28.4], "range": [3.1, 2.4, 2.0, 1.7]}, "ωB97M-V_log10_chance_per_collision": [-30.4, -25.2, -21.8, -19.4], "ωB97M-V_limited_at_300_°C_by": "a saddle", "ωB97M-V_tunnelling_factor_at_the_highest_saddle": [1.0, 1.0, 1.0, 1.0]}, "run_times": ["search over shapes, conformers and spins, with the learned potential OrbMol-v2, 4 runs (5 atoms): 13 to 19 s each on 4 vCPUs (AMD EPYC).", "ωB97X-D3(BJ) relaxations and vibrations, and single points in four functionals, in PySCF, 2 runs (5 atoms): 312 to 358 s each on 8 vCPUs (AMD EPYC).", "ωB97X-D3(BJ) relaxations and vibrations, and single points in four functionals, in PySCF, 2 runs (5 atoms): 118 to 175 s each on 4 vCPUs (AMD EPYC).", "search for a reaction's path, with the learned potential OrbMol-v2, 2 runs (10 atoms): 149 to 342 s each on 16 vCPUs (AMD EPYC).", "ωB97X-D3(BJ) saddle search and vibrations, and single points in four functionals, in PySCF (10 atoms): 6,115 s on 16 vCPUs (Intel Xeon).", "CCSD(T) in a triple-zeta basis, and MP2 in that and a quadruple-zeta one, in PySCF, 2 runs (5 atoms): 351 to 571 s each on 16 vCPUs (AMD EPYC).", "CCSD(T) in a triple-zeta basis, and MP2 in that and a quadruple-zeta one, in PySCF, 2 runs (5 atoms): 105 to 122 s each on 8 vCPUs (AMD EPYC)."]}